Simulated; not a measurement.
{"subject": "Diffusion of Mg in place of Cu, with one Cu vacancy, along the Σ5 (310)[001] symmetric tilt boundary of CuAl2 (θ phase)", "series": ["Vacancies, alone or with a guest, diffusing along the Σ5 (310)[001] symmetric tilt boundary of CuAl2 (θ phase), in which the moving element changes", "Diffusion of Mg in place of Cu, with one Cu vacancy, along grain boundaries of CuAl2 (θ phase), in which the boundary changes"], "method": "Plane-wave PAW r²SCAN, at a cutoff of 450 eV, with no spin–orbit coupling, zero-point energy, tunnelling or entropy. The periodic cell has 168 sites and one defect, 9.6 Å from its images. Its size is fixed, as are the atoms at its second boundary, 13.4 Å away. The perfect crystal's cell has 96 sites, and meshes that are about as dense. A learned potential proposed the defect's forms and the hops between them, some of several atoms at once, within about 4.5 Å of the boundary. An optimiser of ours then relaxed on r²SCAN's forces the forms that might be lowest, and the forms and saddles of the lowest routes, aiming at 0.03 eV/Å, on 4 k-points and with a Gaussian smearing of 0.25 eV. Those runs had no spin. It passed by those of the host's hops that the potential, corrected by the case's DFT results, put about 0.3 eV or more under their route's top. Hops in which atoms pass from site to site in a ring round the cell, or that take an antisite about half its width from the rest of the defect, were left out. Each relaxed hop was traced from end to end, in steps that move no atom by more than about 1 Å, so a short one may have no points but its ends and its top. No frequencies were calculated. Each energy is a single point on 23 k-points, with a search for lower electronic states, extrapolated from a smearing of 0.15 eV. There the program solves a few k-points and interpolates to the rest, and the search's trials take a coarser mesh. The other methods are such single points on r²SCAN's deciding structures, on 23 k-points, scaled to their own volume of CuAl2: PBEsol (360 eV, lengths × 1.0011) and RPBE (360 eV, lengths × 1.0199). Lengths, charges and moments are r²SCAN's. A route is a chain of hops that carries Mg on without end, at least partly along the named direction, and its migration barrier is its highest point over that defect's lowest form. A guest and its vacancy or extra atom travel together, within about half the cell's width, so routes on which they part are left out. Of the host's atoms only Cu was sent from site to site, so forms and routes with antisites weren't sought, though any that turned up count. They could raise or lower the barrier. Each migration barrier counts from the lowest state in its own cell, so where the boundary binds the mover it can have a higher one than the crystal and still carry more.", "known_errors": "In random cases without a gap, a second search, twice as hard and on another potential, changed the easiest direction's value by 0.03 eV on average (2% of the mean value), and by over 0.1 eV in 4 of 32, and the other direction's by 0.02 eV on average (1% of the mean value), and by over 0.1 eV in 3 of 32. In tests, mostly of metals' grain boundaries, a new search in a cell of about twice the area changed the easiest direction's value by 0.15 eV on average (8% of the mean value), and by over 0.1 eV in 7 of 12, and the other direction's by 0.13 eV on average (6% of the mean value), and by over 0.1 eV in 3 of 11. One ordered boundary or interface at 0 K isn't a real one, which is more disordered and has many routes. ", "lab_check": "Too few measurements could be compared to pass or fail our migration barriers in conducting compounds. The mean error of r²SCAN was 1.56 eV for 3 loosely measured activation energies of guests in films of TiN (205% of their size, with all of ours too high). Such measurements disagree widely, and a film may have open gaps between its grains.", "clean_boundary": {"method": "r²SCAN", "crystal": "θ phase", "sigma": 5, "disorientation_deg": 36.87, "energy_J_m2": 0.273, "excess_volume_A": 0.07, "work_of_separation_J_m2": 2.49, "roomiest_hole_radius_A": 1.96, "roomiest_hole_radius_in_the_bulk_A": 1.85, "repeat_in_coincidence_cells": 1, "found_by": "A search of 829 trials on interatomic potentials, ranked by the learned PET-MAD, varied the grains' slide, the boundary's number of atoms and its repeat, at the crystal's composition. r²SCAN relaxed the lowest candidates, and this is the lowest of those that ended soundly, or the simplest that ties with it."}, "doubts": ["At the boundary a lone Cu vacancy's lowest route passes through antisites in r²SCAN. Those weren't sought systematically beside the guest, so the guest's barrier may be too high, and its values don't compare with that vacancy's.", "Some of these results are doubtful; see the notes after them."], "in_the_perfect_crystal": [{"defect": "Mg in place of Cu, with one Cu vacancy", "searched": {"PET-MAD": {"starts": 111, "forms": 48, "paths": 274}, "r²SCAN": {"forms": 16, "paths": 9, "further_tops_looked_at": 1}}, "forms": [{"form": "A", "Mg": {"neighbours_A": {"Cu": [2.59, 2.63, 2.7], "Al": [2.73, 2.85, 2.94, 2.97, 3.02, 3.04, 3.05, 3.06, 3.08, 3.25]}, "next_atom_beyond_those_A": 3.3, "Voronoi_volume_A3": 16.8, "from_the_nearest_Cu_site_A": 2.54, "Bader_charge_e": 1.57}, "antisites": ["Al on Cu, 6.5 Å from the empty site", "Mg on Al, 4.2 Å from the empty site"], "element_of_the_empty_site": "Cu", "emptiest_Cu_site_before_it_was_emptied": {"neighbours_A": {"Cu": [2.4, 2.4], "Al": [2.56, 2.56, 2.56, 2.56, 2.56, 2.56, 2.56, 2.56]}, "next_atom_beyond_those_A": 4.24, "Voronoi_volume_A3": 12.1}, "nearest_atom_to_that_site_now_A": 0.05, "Mg_to_that_A": 2.68, "host_atoms_well_off_their_sites": 1, "over_the_lowest_form_eV": {"r²SCAN": 0.0}}, {"form": "B", "Mg": {"neighbours_A": {"Cu": [2.54, 2.7], "Al": [2.79, 2.87, 2.9, 2.91, 3.01, 3.03, 3.07, 3.1, 3.1]}, "next_atom_beyond_those_A": 3.29, "Voronoi_volume_A3": 18.0, "from_the_nearest_Cu_site_A": 2.31, "Bader_charge_e": 1.55}, "antisites": ["Al on Cu, 4.9 Å from the empty site", "Mg on Al, 2.6 Å from the empty site"], "element_of_the_empty_site": "Cu", "emptiest_Cu_site_before_it_was_emptied": {"neighbours_A": {"Cu": [2.4, 2.4], "Al": [2.56, 2.56, 2.56, 2.56, 2.56, 2.56, 2.56, 2.56]}, "next_atom_beyond_those_A": 4.24, "Voronoi_volume_A3": 12.1}, "nearest_atom_to_that_site_now_A": 0.03, "Mg_to_that_A": 2.8, "host_atoms_well_off_their_sites": 1, "over_the_lowest_form_eV": {"r²SCAN": 0.01}}, {"form": "C", "Mg": {"neighbours_A": {"Cu": [2.53, 2.76], "Al": [2.72, 2.88, 2.92, 2.95, 2.96, 3.01, 3.02, 3.13, 3.14, 3.16, 3.33, 3.39]}, "next_atom_beyond_those_A": 4.07, "Voronoi_volume_A3": 17.8, "from_the_nearest_Cu_site_A": 2.39, "Bader_charge_e": 1.55}, "antisites": ["Al on Cu, 4.2 Å from the empty site", "Mg on Al, 2.6 Å from the empty site"], "element_of_the_empty_site": "Cu", "emptiest_Cu_site_before_it_was_emptied": {"neighbours_A": {"Cu": [2.4, 2.4], "Al": [2.56, 2.56, 2.56, 2.56, 2.56, 2.56, 2.56, 2.56]}, "next_atom_beyond_those_A": 4.24, "Voronoi_volume_A3": 12.1}, "nearest_atom_to_that_site_now_A": 0.04, "Mg_to_that_A": 2.69, "host_atoms_well_off_their_sites": 1, "over_the_lowest_form_eV": {"r²SCAN": 0.03}}, {"form": "D", "Mg": {"neighbours_A": {"Cu": [2.55, 2.63, 2.65], "Al": [2.76, 2.93, 2.94, 2.94, 3.05, 3.06, 3.15, 3.21]}, "next_atom_beyond_those_A": 3.26, "Voronoi_volume_A3": 18.4, "from_the_nearest_Cu_site_A": 2.37, "Bader_charge_e": 1.56}, "antisites": ["Al on Cu, 2.6 Å from the empty site", "Al on Cu, 4.2 Å from the empty site", "Mg on Al, 2.9 Å from the empty site"], "element_of_the_empty_site": "Al", "emptiest_Cu_site_before_it_was_emptied": {"neighbours_A": {"Cu": [2.4, 2.4], "Al": [2.56, 2.56, 2.56, 2.56, 2.56, 2.56, 2.56, 2.56]}, "next_atom_beyond_those_A": 4.24, "Voronoi_volume_A3": 12.1}, "nearest_atom_to_that_site_now_A": 0.06, "Mg_to_that_A": 2.7, "host_atoms_well_off_their_sites": 2, "over_the_lowest_form_eV": {"r²SCAN": 0.69}}], "main_hops": [{"hop": 1, "between_forms": ["one that isn't listed", "one that isn't listed"], "atoms_that_move_A": [["Cu", 2.31]], "Cu_at_the_top": {"neighbours_A": {"Al": [2.42, 2.43, 2.43, 2.43]}, "next_atom_beyond_those_A": 3.09, "Voronoi_volume_A3": 16.1}, "top_over_the_lowest_form_eV": {"r²SCAN": 0.9}}, {"hop": 2, "between_forms": ["one that isn't listed", "D"], "atoms_that_move_A": [["Al", 2.29]], "Al_at_the_top": {"neighbours_A": {"Cu": [2.38, 2.75], "Al": [2.57, 2.6, 2.68, 2.71]}, "next_atom_beyond_those_A": 3.23, "Voronoi_volume_A3": 18.1}, "top_over_the_lowest_form_eV": {"r²SCAN": 0.9}}, {"hop": 3, "between_forms": ["D", "D"], "atoms_that_move_A": [["Mg", 2.31]], "Mg_at_the_top": {"neighbours_A": {"Cu": [2.41, 2.46]}, "next_atom_beyond_those_A": 2.82, "Voronoi_volume_A3": 19.7, "Bader_charge_e": 1.56}, "top_over_its_two_ends_eV": {"r²SCAN": [0.26, 0.26]}, "top_over_the_lowest_form_eV": {"r²SCAN": 0.95}}], "lowest_route_in_any_direction": {"hops_in_a_repeat": 12, "repeat_A": 4.8, "highest_hop": 3, "migration_barrier_eV": {"r²SCAN": 0.95, "PBEsol": 1.02, "RPBE": 0.87}}}], "at_the_boundary": [{"defect": "Mg in place of Cu, with one Cu vacancy", "searched": {"PET-MAD": {"starts": 496, "forms": 289, "paths": 718}, "r²SCAN": {"forms": 53, "paths": 25, "further_tops_looked_at": 10}}, "forms": [{"form": "A", "Mg": {"height_A": 0.0, "neighbours_A": {"Cu": [2.71, 2.72, 2.97, 2.97], "Al": [2.9, 2.92, 2.94, 3.03, 3.03, 3.08, 3.08, 3.31]}, "next_atom_beyond_those_A": 3.63, "Voronoi_volume_A3": 19.1, "from_the_nearest_Cu_site_A": 2.66, "Bader_charge_e": 1.57}, "antisites": ["Al on Cu, 2.4 Å from the empty site", "Al on Cu, 2.4 Å from the empty site", "Mg on Al, 2.7 Å from the empty site"], "element_of_the_empty_site": "Al", "emptiest_Cu_site_before_it_was_emptied": {"height_A": 1.99, "neighbours_A": {"Cu": [2.35, 2.45], "Al": [2.38, 2.52, 2.53, 2.54, 2.54, 2.56, 2.67, 2.83]}, "next_atom_beyond_those_A": 3.97, "Voronoi_volume_A3": 12.3}, "nearest_atom_to_that_site_now_A": 0.53, "Mg_to_that_A": 4.13, "host_atoms_well_off_their_sites": 2, "over_the_lowest_form_eV": {"r²SCAN": 0.0}}, {"form": "B", "Mg": {"height_A": 1.72, "neighbours_A": {"Cu": [2.55, 3.02], "Al": [2.66, 2.71, 2.77, 2.78, 2.94, 2.99, 3.01, 3.02, 3.05, 3.12]}, "next_atom_beyond_those_A": 3.81, "Voronoi_volume_A3": 17.1, "from_the_nearest_Cu_site_A": 0.78}, "emptiest_Cu_site_before_it_was_emptied": {"height_A": 1.99, "neighbours_A": {"Cu": [2.35, 2.45], "Al": [2.38, 2.52, 2.53, 2.54, 2.54, 2.56, 2.67, 2.83]}, "next_atom_beyond_those_A": 3.97, "Voronoi_volume_A3": 12.3}, "nearest_atom_to_that_site_now_A": 2.1, "Mg_to_that_A": 3.77, "host_atoms_well_off_their_sites": 1, "over_the_lowest_form_eV": {"r²SCAN": 1.14}}, {"form": "C", "Mg": {"height_A": 1.68, "neighbours_A": {"Cu": [2.56, 2.81], "Al": [2.69, 2.77, 2.82, 2.84, 2.85, 2.9, 2.95, 3.0, 3.11]}, "next_atom_beyond_those_A": 3.42, "Voronoi_volume_A3": 17.1, "from_the_nearest_Cu_site_A": 0.59}, "emptiest_Cu_site_before_it_was_emptied": {"height_A": 1.99, "neighbours_A": {"Cu": [2.35, 2.45], "Al": [2.38, 2.52, 2.53, 2.54, 2.54, 2.56, 2.67, 2.83]}, "next_atom_beyond_those_A": 3.97, "Voronoi_volume_A3": 12.3}, "nearest_atom_to_that_site_now_A": 2.01, "Mg_to_that_A": 5.66, "host_atoms_well_off_their_sites": 1, "over_the_lowest_form_eV": {"r²SCAN": 1.46}}, {"form": "D", "Mg": {"height_A": 3.71, "neighbours_A": {"Al": [2.64, 2.67, 2.68, 2.69, 2.91, 2.92, 2.93, 2.96], "Cu": [2.92]}, "next_atom_beyond_those_A": 3.47, "Voronoi_volume_A3": 17.7, "from_the_nearest_Cu_site_A": 0.67}, "emptiest_Cu_site_before_it_was_emptied": {"height_A": 3.79, "neighbours_A": {"Cu": [2.39, 2.41], "Al": [2.52, 2.55, 2.56, 2.56, 2.56, 2.57, 2.57, 2.58]}, "next_atom_beyond_those_A": 3.99, "Voronoi_volume_A3": 12.2}, "nearest_atom_to_that_site_now_A": 1.75, "Mg_to_that_A": 1.75, "over_the_lowest_form_eV": {"r²SCAN": 1.55}}, {"form": "E", "Mg": {"height_A": 3.44, "neighbours_A": {"Cu": [2.69, 3.0], "Al": [2.72, 2.75, 2.8, 2.91, 2.91, 2.97, 3.17, 3.18, 3.25]}, "next_atom_beyond_those_A": 3.38, "Voronoi_volume_A3": 18.8, "from_the_nearest_Cu_site_A": 0.81}, "emptiest_Cu_site_before_it_was_emptied": {"height_A": 0.0, "neighbours_A": {"Cu": [2.39, 2.41], "Al": [2.53, 2.53, 2.54, 2.57, 2.57, 2.6, 2.6, 2.63]}, "next_atom_beyond_those_A": 4.19, "Voronoi_volume_A3": 12.3}, "nearest_atom_to_that_site_now_A": 1.89, "Mg_to_that_A": 4.01, "host_atoms_well_off_their_sites": 2, "over_the_lowest_form_eV": {"r²SCAN": 2.42}}], "main_hops": [{"hop": 1, "between_forms": ["one that isn't listed", "one that isn't listed"], "atoms_that_move_A": [["Al", 2.5], ["Al", 2.39], ["Al", 1.89], ["Mg", 0.95]], "Mg_at_the_top": {"height_A": 0.37, "neighbours_A": {"Cu": [2.46, 2.61], "Al": [2.75, 2.76, 2.79, 2.84, 2.84, 2.91, 3.1]}, "next_atom_beyond_those_A": 3.18, "Voronoi_volume_A3": 17.2}, "top_over_the_lowest_form_eV": {"r²SCAN": 2.06}}, {"hop": 2, "between_forms": ["one that isn't listed", "one that isn't listed"], "atoms_that_move_A": [["Cu", 2.35]], "Cu_at_the_top": {"height_A": 1.89, "neighbours_A": {"Al": [2.39, 2.42, 2.46, 2.46, 2.7]}, "next_atom_beyond_those_A": 2.98, "Voronoi_volume_A3": 15.5}, "top_over_the_lowest_form_eV": {"r²SCAN": 2.08}}, {"hop": 3, "between_forms": ["one that isn't listed", "B"], "atoms_that_move_A": [["Cu", 2.31]], "Cu_at_the_top": {"height_A": 1.89, "neighbours_A": {"Al": [2.39, 2.4, 2.4, 2.47, 2.64, 2.89, 2.89]}, "next_atom_beyond_those_A": 3.05, "Voronoi_volume_A3": 15.0}, "top_over_the_lowest_form_eV": {"r²SCAN": 2.1}}, {"hop": 4, "between_forms": ["C", "B"], "atoms_that_move_A": [["Cu", 2.63], ["Mg", 1.13]], "Mg_at_the_top": {"height_A": 1.58, "neighbours_A": {"Cu": [2.63, 2.68], "Al": [2.74, 2.8, 2.81, 2.81, 2.85, 2.88, 2.92, 3.03, 3.09]}, "next_atom_beyond_those_A": 3.62, "Voronoi_volume_A3": 17.4}, "top_over_its_two_ends_eV": {"r²SCAN": [0.66, 0.98]}, "top_over_the_lowest_form_eV": {"r²SCAN": 2.12}}, {"hop": 5, "between_forms": ["one that isn't listed", "one that isn't listed"], "atoms_that_move_A": [["Cu", 2.7], ["Al", 2.25], ["Al", 0.97]], "Cu_at_the_top": {"height_A": 1.44, "neighbours_A": {"Cu": [2.37], "Al": [2.4, 2.41, 2.41, 2.46, 2.57]}, "next_atom_beyond_those_A": 2.98, "Voronoi_volume_A3": 14.6}, "top_over_the_lowest_form_eV": {"r²SCAN": 2.99}}, {"hop": 6, "between_forms": ["one that isn't listed", "one that isn't listed"], "atoms_that_move_A": [["Cu", 2.49], ["Al", 1.27]], "Cu_at_the_top": {"height_A": 1.5, "neighbours_A": {"Al": [2.27, 2.35, 2.4, 2.58, 2.73], "Mg": [2.46], "Cu": [2.93]}, "next_atom_beyond_those_A": 3.38, "Voronoi_volume_A3": 15.2}, "top_over_the_lowest_form_eV": {"r²SCAN": 3.09}}, {"hop": 7, "between_forms": ["E", "one that isn't listed"], "atoms_that_move_A": [["Cu", 2.51], ["Mg", 1.67], ["Al", 1.56], ["Al", 0.84]], "Mg_at_the_top": {"height_A": 3.59, "neighbours_A": {"Cu": [2.53, 2.67], "Al": [2.72, 2.73, 2.74, 2.78, 2.86, 2.86, 2.92, 2.98]}, "next_atom_beyond_those_A": 3.48, "Voronoi_volume_A3": 16.3}, "top_over_the_lowest_form_eV": {"r²SCAN": 3.09}}, {"hop": 8, "between_forms": ["D", "E"], "atoms_that_move_A": [["Cu", 2.38], ["Al", 1.6], ["Mg", 1.05], ["Al", 0.84]], "Mg_at_the_top": {"height_A": 3.32, "neighbours_A": {"Al": [2.66, 2.75, 2.76, 2.84, 2.85, 2.92, 3.13, 3.17, 3.36], "Cu": [2.81, 2.81]}, "next_atom_beyond_those_A": 3.5, "Voronoi_volume_A3": 18.3}, "top_over_its_two_ends_eV": {"r²SCAN": [1.55, 0.67]}, "top_over_the_lowest_form_eV": {"r²SCAN": 3.09}}], "lowest_route_along_[001]": {"hops_in_a_repeat": 18, "repeat_A": {"[001]": 9.6, "[1-30]": 0.0}, "highest_hop": 4, "migration_barrier_eV": {"r²SCAN": 2.12, "PBEsol": 2.04, "RPBE": 1.8}}, "lowest_route_along_[1-30]": {"hops_in_a_repeat": 33, "repeat_A": {"[001]": 2.4, "[1-30]": 9.49}, "highest_hop": 8, "migration_barrier_eV": {"r²SCAN": 3.09, "PBEsol": 2.94, "RPBE": 2.65}}}], "result": {"in the perfect crystal": {"migration_barrier_eV": {"r²SCAN": 0.95, "PBEsol": 1.02, "RPBE": 0.87}}, "along [001]": {"migration_barrier_eV": {"r²SCAN": 2.12, "PBEsol": 2.04, "RPBE": 1.8}}, "along [1-30]": {"migration_barrier_eV": {"r²SCAN": 3.09, "PBEsol": 2.94, "RPBE": 2.65}}, "segregation_energy_eV_negative_if_bound": {"r²SCAN": -1.0, "PBEsol": -0.94, "RPBE": -0.9}, "easiest_top_over_the_lowest_state_in_the_perfect_crystal_eV": {"r²SCAN": 1.13, "PBEsol": 1.1, "RPBE": 0.91}, "easiest_direction_less_the_perfect_crystal_eV": {"r²SCAN": 1.17, "PBEsol": 1.02, "RPBE": 0.93}, "agreement": "The methods agree on the sign. In r²SCAN, PBEsol and RPBE the migration barrier is higher along the boundary. They span 0.24 eV, or 21% of the largest.", "with_the_segregation_energy_counted": {"about": "That difference plus the segregation energy is the change in the activation energy of the flux that this defect carries, while it's dilute and in equilibrium with the perfect crystal. A strongly bound one soon fills its sites, and then gains less. Another defect may carry more.", "easiest_direction_less_the_perfect_crystal_eV": {"r²SCAN": 0.17, "PBEsol": 0.08, "RPBE": 0.03}, "agreement": "In r²SCAN and PBEsol that flux has a higher activation energy along the boundary. In RPBE the difference is within 0.05 eV of zero. They span 0.14 eV, or 82% of the largest."}, "log10_rates": {"about": "The common logarithm of (kT/h) exp(−E/kT), per second, with that migration barrier as E. The prefactor is assumed, and entropies and correlation are left out, so it may be off by a few powers of ten. It's for a defect that is already there.", "at_100_C": {"easiest direction": {"r²SCAN": -15.7, "PBEsol": -14.7, "RPBE": -11.4, "spread": 4.3}, "perfect crystal": {"r²SCAN": 0.1, "PBEsol": -0.9, "RPBE": 1.1, "spread": 2.0}}, "at_400_C": {"easiest direction": {"r²SCAN": -2.7, "PBEsol": -2.1, "RPBE": -0.3, "spread": 2.4}, "perfect crystal": {"r²SCAN": 6.0, "PBEsol": 5.5, "RPBE": 6.6, "spread": 1.1}}}}, "structures": {"of": "Mg in place of Cu, with one Cu vacancy, at the boundary, relaxed in r²SCAN", "cell_A": [[9.5995, 0.0, 0.0], [-2.3999, 9.4891, 0.0], [0.0, 0.0, 26.7024]], "boundary_at_z_A": 13.35, "symbols": "Al Al Al Al Al Al Al Al Al Al Al Al Al Al Al Al Cu Cu Cu Cu Cu Cu Cu Cu Cu Cu Cu Cu Al Al Al Al Al Al Al Al Al Al Al Al Al Al Al Al Al Al Al Al Al Al Al Al Al Al Al Al Al Al Al Al Al Al Al Al Al Al Al Al Al Al Al Al Al Al Al Al Al Al Al Al Al Al Al Al Al Al Al Al Al Al Al Al Al Al Al Al Al Al Al Al Al Al Al Al Al Al Al Al Al Al Al Al Al Al Al Al Al Al Al Al Al Al Al Al Cu Cu Cu Cu Cu Cu Cu Cu Cu Cu Cu Cu Cu Cu Cu Cu Cu Cu Cu Cu Cu Cu Cu Cu Cu Cu Cu Cu Cu Cu Cu Cu Cu Cu Cu Cu Cu Cu Cu Cu Cu Cu Mg", "lowest_form_A": [[4.8, 6.38, 0.0], [4.8, 3.39, 0.0], [2.4, 5.23, 0.0], [2.4, 8.3, 0.0], [4.8, 8.8, 1.51], [2.4, 2.55, 1.64], [2.4, 2.55, 25.06], [4.8, 8.8, 25.19], [9.6, 6.38, 0.0], [9.6, 3.39, 0.0], [7.2, 5.23, 0.0], [7.2, 8.3, 0.0], [9.6, 8.8, 1.51], [7.2, 2.55, 1.64], [7.2, 2.55, 25.06], [9.6, 8.8, 25.19], [1.2, 1.06, 0.0], [3.6, 1.06, 0.0], [5.97, 4.74, 1.99], [3.63, 4.74, 1.99], [3.63, 4.74, 24.72], [5.97, 4.74, 24.72], [6.0, 1.06, 0.0], [8.4, 1.06, 0.0], [10.77, 4.74, 1.99], [8.43, 4.74, 1.99], [8.43, 4.74, 24.72], [10.77, 4.74, 24.72], [4.8, 0.73, 2.24], [2.4, 6.95, 2.27], [4.8, 3.12, 3.52], [4.8, 6.3, 3.62], [2.4, 1.31, 4.08], [2.4, 4.5, 4.22], [2.39, 6.93, 5.38], [4.79, 0.59, 5.47], [4.79, 5.07, 6.0], [4.79, 8.28, 6.04], [2.39, 1.2, 7.3], [2.39, 4.4, 7.38], [2.38, 8.88, 7.88], [4.79, 2.56, 7.98], [4.78, 5.0, 9.15], [4.78, 8.16, 9.26], [2.37, 3.18, 9.77], [2.38, 6.34, 9.83], [4.79, 2.56, 11.08], [2.42, 8.72, 11.1], [4.86, 6.93, 11.69], [2.43, 0.62, 11.8], [1.14, 4.6, 14.83], [2.59, 6.27, 13.35], [2.61, 2.9, 13.35], [4.91, 1.19, 13.36], [2.43, 0.62, 14.91], [4.86, 6.93, 15.02], [2.41, 8.72, 15.61], [4.79, 2.56, 15.63], [2.37, 6.33, 16.87], [2.36, 3.18, 16.93], [4.78, 8.17, 17.45], [4.78, 5.0, 17.55], [4.79, 2.56, 18.73], [2.38, 8.88, 18.82], [2.39, 4.4, 19.32], [2.39, 1.2, 19.4], [4.79, 8.28, 20.66], [4.78, 5.07, 20.7], [4.79, 0.59, 21.24], [2.39, 6.93, 21.33], [2.4, 4.5, 22.49], [2.4, 1.31, 22.62], [4.8, 6.3, 23.08], [4.8, 3.12, 23.18], [2.4, 6.95, 24.43], [4.8, 0.73, 24.46], [9.6, 0.73, 2.24], [7.2, 6.95, 2.27], [9.6, 3.12, 3.52], [9.6, 6.3, 3.62], [7.19, 1.3, 4.08], [7.2, 4.49, 4.22], [7.19, 6.94, 5.37], [9.59, 0.59, 5.46], [9.6, 5.07, 6.01], [9.59, 8.29, 6.05], [7.18, 1.19, 7.29], [7.19, 4.4, 7.34], [7.19, 8.88, 7.87], [9.58, 2.55, 7.98], [9.59, 5.0, 9.14], [9.57, 8.19, 9.23], [7.2, 3.19, 9.74], [7.21, 6.36, 9.81], [9.5, 2.44, 11.08], [7.22, 8.74, 11.08], [9.58, 7.01, 11.67], [7.24, 0.6, 11.8], [4.88, 4.28, 13.35], [7.26, 6.07, 13.35], [1.15, 4.61, 11.87], [9.67, 1.12, 13.36], [7.24, 0.59, 14.91], [9.58, 7.01, 15.04], [7.22, 8.74, 15.63], [9.5, 2.44, 15.63], [7.2, 6.36, 16.89], [7.2, 3.19, 16.97], [9.57, 8.2, 17.48], [9.58, 4.99, 17.57], [9.58, 2.55, 18.73], [7.18, 8.88, 18.84], [7.19, 4.4, 19.36], [7.18, 1.19, 19.42], [9.59, 8.29, 20.66], [9.59, 5.07, 20.7], [9.59, 0.6, 21.24], [7.19, 6.94, 21.34], [7.2, 4.49, 22.49], [7.19, 1.3, 22.63], [9.6, 6.3, 23.08], [9.6, 3.12, 23.18], [7.2, 6.95, 24.43], [9.6, 0.73, 24.46], [5.99, 8.56, 3.79], [3.6, 8.56, 3.78], [1.2, 2.83, 5.74], [3.59, 2.83, 5.74], [3.59, 6.65, 7.61], [5.98, 6.65, 7.6], [3.59, 0.92, 9.56], [1.19, 0.93, 9.55], [3.53, 4.75, 11.39], [6.06, 8.37, 13.35], [3.66, 8.46, 13.35], [8.44, 4.78, 15.36], [3.53, 4.75, 15.31], [1.18, 0.93, 17.16], [3.59, 0.92, 17.14], [5.98, 6.65, 19.1], [3.58, 6.65, 19.09], [3.59, 2.83, 20.96], [1.19, 2.84, 20.96], [3.6, 8.56, 22.92], [5.99, 8.56, 22.92], [10.79, 8.56, 3.79], [8.4, 8.56, 3.78], [5.99, 2.83, 5.74], [8.39, 2.83, 5.73], [8.38, 6.65, 7.59], [10.78, 6.65, 7.62], [8.37, 0.89, 9.52], [5.99, 0.92, 9.56], [8.44, 4.78, 11.35], [6.05, 4.75, 11.34], [10.84, 8.45, 13.35], [8.43, 8.41, 13.36], [6.05, 4.75, 15.36], [5.98, 0.92, 17.14], [8.37, 0.89, 17.19], [10.78, 6.65, 19.08], [8.38, 6.66, 19.12], [8.39, 2.83, 20.98], [5.99, 2.83, 20.96], [8.4, 8.56, 22.92], [10.79, 8.56, 22.91], [7.56, 3.17, 13.35]], "top_of_the_easiest_route_A": [[4.8, 6.38, 0.0], [4.8, 3.39, 0.0], [2.4, 5.23, 0.0], [2.4, 8.3, 0.0], [4.8, 8.8, 1.51], [2.4, 2.55, 1.64], [2.4, 2.55, 25.06], [4.8, 8.8, 25.19], [9.6, 6.38, 0.0], [9.6, 3.39, 0.0], [7.2, 5.23, 0.0], [7.2, 8.3, 0.0], [9.6, 8.8, 1.51], [7.2, 2.55, 1.64], [7.2, 2.55, 25.06], [9.6, 8.8, 25.19], [1.2, 1.06, 0.0], [3.6, 1.06, 0.0], [5.97, 4.74, 1.99], [3.63, 4.74, 1.99], [3.63, 4.74, 24.72], [5.97, 4.74, 24.72], [6.0, 1.06, 0.0], [8.4, 1.06, 0.0], [10.77, 4.74, 1.99], [8.43, 4.74, 1.99], [8.43, 4.74, 24.72], [10.77, 4.74, 24.72], [4.81, 0.75, 2.24], [2.42, 6.96, 2.27], [4.84, 3.13, 3.53], [4.82, 6.32, 3.6], [2.46, 1.33, 4.08], [2.43, 4.51, 4.2], [2.46, 6.97, 5.33], [4.85, 0.62, 5.47], [4.91, 5.1, 5.97], [4.88, 8.34, 6.03], [2.49, 1.25, 7.32], [2.46, 4.54, 7.18], [2.5, 8.94, 7.91], [4.9, 2.57, 7.99], [4.91, 5.05, 9.17], [4.89, 8.19, 9.25], [2.51, 3.34, 9.5], [2.56, 6.37, 9.64], [5.05, 2.66, 10.97], [2.42, 8.61, 11.09], [4.7, 6.92, 11.69], [2.31, 0.22, 11.73], [2.29, 3.03, 14.11], [2.49, 6.24, 14.1], [4.18, 4.48, 12.8], [4.5, 1.12, 13.19], [2.33, 0.45, 15.0], [4.86, 7.04, 15.08], [2.35, 8.65, 15.65], [4.59, 2.23, 15.59], [2.3, 6.2, 16.9], [2.33, 3.16, 16.92], [4.68, 8.14, 17.52], [4.65, 4.91, 17.66], [4.7, 2.45, 18.76], [2.27, 8.81, 18.88], [2.31, 4.35, 19.33], [2.28, 1.14, 19.45], [4.72, 8.24, 20.66], [4.71, 5.03, 20.71], [4.75, 0.57, 21.26], [2.32, 6.9, 21.34], [2.36, 4.46, 22.5], [2.34, 1.28, 22.64], [4.78, 6.29, 23.08], [4.76, 3.1, 23.19], [2.38, 6.94, 24.44], [4.79, 0.72, 24.46], [9.61, 0.74, 2.24], [7.22, 6.95, 2.27], [9.62, 3.12, 3.52], [9.61, 6.32, 3.6], [7.25, 1.33, 4.08], [7.23, 4.51, 4.21], [7.26, 6.96, 5.36], [9.65, 0.62, 5.46], [9.64, 5.11, 5.98], [9.65, 8.36, 6.04], [7.29, 1.22, 7.33], [7.28, 4.43, 7.38], [7.27, 8.93, 7.88], [9.68, 2.59, 7.98], [9.74, 5.06, 9.12], [9.68, 8.23, 9.23], [7.37, 3.26, 9.74], [7.28, 6.37, 9.82], [9.74, 2.54, 11.09], [7.06, 8.73, 11.12], [9.35, 7.02, 11.66], [7.13, 0.82, 11.94], [6.46, 3.24, 13.71], [7.12, 6.09, 13.34], [9.18, 3.8, 13.42], [9.61, 1.13, 13.44], [7.06, 0.68, 14.9], [9.34, 6.82, 15.05], [7.06, 8.7, 15.68], [9.44, 2.52, 15.78], [6.98, 6.25, 16.88], [6.89, 3.16, 16.9], [9.47, 8.07, 17.44], [9.4, 4.95, 17.53], [9.5, 2.54, 18.73], [7.08, 8.82, 18.85], [7.1, 4.35, 19.33], [7.11, 1.15, 19.44], [9.52, 8.22, 20.67], [9.5, 5.04, 20.72], [9.55, 0.57, 21.25], [7.12, 6.9, 21.34], [7.17, 4.47, 22.49], [7.15, 1.29, 22.64], [9.58, 6.29, 23.1], [9.57, 3.11, 23.19], [7.18, 6.94, 24.44], [9.59, 0.72, 24.46], [6.03, 8.57, 3.78], [3.64, 8.6, 3.77], [1.26, 2.85, 5.72], [3.67, 2.86, 5.74], [3.71, 6.71, 7.52], [6.1, 6.68, 7.59], [3.67, 0.99, 9.64], [1.27, 0.95, 9.54], [2.76, 2.56, 11.76], [5.89, 8.48, 13.36], [3.51, 8.47, 13.37], [1.0, 4.69, 15.33], [4.66, 4.61, 15.21], [1.08, 0.85, 17.21], [3.46, 0.8, 17.24], [5.89, 6.6, 19.11], [3.48, 6.6, 19.11], [3.52, 2.79, 20.98], [1.13, 2.81, 20.97], [3.57, 8.54, 22.92], [5.96, 8.55, 22.92], [10.83, 8.59, 3.78], [8.44, 8.59, 3.78], [6.07, 2.84, 5.76], [8.46, 2.86, 5.74], [8.48, 6.7, 7.59], [10.87, 6.74, 7.56], [8.47, 0.96, 9.6], [6.09, 0.91, 9.59], [8.56, 4.78, 11.32], [6.11, 4.8, 11.41], [10.71, 8.26, 13.39], [8.28, 8.39, 13.42], [8.01, 4.66, 15.31], [5.88, 0.84, 17.19], [8.26, 0.88, 17.19], [10.68, 6.58, 19.1], [8.28, 6.6, 19.11], [8.33, 2.8, 20.97], [5.93, 2.8, 20.98], [8.37, 8.54, 22.92], [10.76, 8.55, 22.92], [1.61, 4.93, 11.77]]}, "notes_on_the_results": {"doubts": ["For Mg in place of Cu, with one Cu vacancy, at the boundary: its lowest form has an atom on another element's site, and might come apart. Such forms weren't sought systematically, so other cells may have one that was missed. In r²SCAN, at the relaxations' settings, it lies 0.54 eV under the lowest relaxed form with none, from which its barriers would be that much lower. The relaxed hops of its routes don't pass that form, so its barriers assume equilibrium between the forms, and leaving it may take more.", "For Mg in place of Cu, with one Cu vacancy, at the boundary: its route along [001] passes a form with an atom on another element's site, and such routes weren't sought systematically.", "For Mg in place of Cu, with one Cu vacancy, at the boundary: its route along [1-30] passes a form with an atom on another element's site, and such routes weren't sought systematically.", "For Mg in place of Cu, with one Cu vacancy, in the perfect crystal: its lowest form has an atom on another element's site, and might come apart. Such forms weren't sought systematically, so other cells may have one that was missed. In r²SCAN, at the relaxations' settings, it lies 0.79 eV under the lowest relaxed form with none, from which its barriers would be that much lower. Its routes don't pass that form, so its barriers assume equilibrium between the forms, and leaving it may take more.", "For Mg in place of Cu, with one Cu vacancy, in the perfect crystal: its route in any direction passes a form with an atom on another element's site, and such routes weren't sought systematically."]}, "run_times": ["search for forms and paths on the learned potential PET-MAD, 3 runs (95 to 167 atoms): 30 to 8,689 s each on 16 vCPUs (AMD EPYC, AMD EPYC 9755).", "r²SCAN relaxations of forms, paths and saddles in the DFT code, 31 runs (95 to 167 atoms): 10 to 147 s each on one H100.", "force constants on the learned potential PET-MAD, from which DFT's optimiser starts, 28 runs (95 to 167 atoms): 22 to 252 s each on 8 vCPUs (AMD EPYC, AMD EPYC 9755, Intel Xeon).", "search for forms and paths on the learned potential PET-MAD, 19 runs (95 to 167 atoms): 3 to 2,799 s each on 8 vCPUs (AMD EPYC, AMD EPYC 9755, Intel Xeon).", "r²SCAN single point, with a search for lower electronic states, in the DFT code, 14 runs (167 to 168 atoms): 29 to 43 s each on one H100.", "PBEsol stresses of the perfect crystal, for its lattice, in the DFT code (6 atoms): 51 s on 16 vCPUs (AMD EPYC).", "PBEsol single point, with a search for lower electronic states, in the DFT code, 6 runs (167 to 168 atoms): 17 to 23 s each on one H100.", "RPBE stresses of the perfect crystal, for its lattice, in the DFT code (6 atoms): 49 s on 16 vCPUs (AMD EPYC).", "RPBE single point, with a search for lower electronic states, in the DFT code, 6 runs (167 to 168 atoms): 19 to 25 s each on one H100.", "r²SCAN relaxations of forms, paths and saddles in the DFT code, 12 runs (95 atoms): 163 to 584 s each on 8 vCPUs (AMD EPYC 9755).", "r²SCAN single point, with a search for lower electronic states, in the DFT code, 8 runs (95 to 96 atoms): 247 to 579 s each on 8 vCPUs (AMD EPYC, AMD EPYC 9755).", "PBEsol single point, with a search for lower electronic states, in the DFT code, 5 runs (95 to 96 atoms): 120 to 202 s each on 8 vCPUs (AMD EPYC, AMD EPYC 9755).", "RPBE single point, with a search for lower electronic states, in the DFT code, 5 runs (95 to 96 atoms): 129 to 211 s each on 8 vCPUs (AMD EPYC, AMD EPYC 9755)."]}